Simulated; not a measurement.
{"formula": "NiV2Se5", "space_group": "Cmcm", "property": "magnetic ordering temperature, exchange couplings and magnons", "method": {"name": "r²SCAN linear response, with a classical Monte Carlo", "program": "The DFT code and UppASD 6.0.2"}, "notes": ["The spins are turned slightly, with all the electrons free to relax, and the energy is mapped on E = −Σ J e·e over pairs of unit vectors, so a positive J favours parallel spins.", "The model leaves out anisotropy, which can hold a collinear order against a small gain.", "The Curie–Weiss temperature is much rougher than an ordering temperature, and can have the wrong sign where couplings compete.", "A coupling's neighbours are the number of such pairs that an atom of its first site has, on average.", "An element's sites are numbered as they come in the structure.", "The remaining notes are on the crystal's structure and ground state.", "Without a U, r²SCAN+rVV10 can turn an insulating sulfide or selenide with moments into a metal, as r²SCAN did GaV₄S₈ in our tests, though most such metals had no gap in HSE06 either.", "r²SCAN+rVV10 can give a metal moments that are too large, or that the real one lacks, and can choose the wrong order."], "caution": "Some of these results are doubtful; see the notes after them.", "structure": {"cell": {"a": 3.337, "b": 12.691, "c": 15.289}, "sites": [["Ni", "4c", 0, 0.199, 0.25], ["V", "8f", 0, 0.2792, 0.6101], ["Se", "4c", 0, 0.8239, 0.25], ["Se", "8f", 0, 0.083, 0.1362], ["Se", "8f", 0, 0.349, 0.0468]], "relaxed_in": "r²SCAN+rVV10", "starting_structure": "a guess, made by putting other elements into another crystal's structure, and relaxing or resizing it with learned potentials"}, "values": {"neel_temperature_K": null, "mean_field_temperature_K": null, "curie_weiss_temperature_K": 49, "model_keeps_the_order": false, "magnon_bandwidth_meV": null, "mean_spins_by_hirshfeld_partitioning_μB": {"V": 0.9}, "chief_couplings": [{"pair": "V–V", "distance_Å": 3.34, "neighbours": 2, "spins": "parallel", "J_meV": 5.3}, {"pair": "V–V", "distance_Å": 3.83, "neighbours": 2, "spins": "parallel", "J_meV": 3.1}, {"pair": "V–V", "distance_Å": 4.28, "neighbours": 1, "spins": "opposed", "J_meV": -11.2}, {"pair": "V–V", "distance_Å": 6.08, "neighbours": 2, "spins": "parallel", "J_meV": 2.3}, {"pair": "V–V", "distance_Å": 7.85, "neighbours": 4, "spins": "opposed", "J_meV": 0.15}, {"pair": "V–V", "distance_Å": 7.85, "neighbours": 4, "spins": "opposed", "J_meV": 0.07}, {"pair": "V–V", "distance_Å": 7.85, "neighbours": 1, "spins": "parallel", "J_meV": -0.02}, {"pair": "V–V", "distance_Å": 7.93, "neighbours": 2, "spins": "opposed", "J_meV": -1.3}, {"pair": "V–V", "distance_Å": 10.01, "neighbours": 2, "spins": "parallel", "J_meV": 1.4}, {"pair": "V–V", "distance_Å": 10.89, "neighbours": 2, "spins": "opposed", "J_meV": 0.9}]}, "ground_state": {"method": "r²SCAN+rVV10", "program": "dft", "energy_above_hull_meV_per_atom": 72, "magnetic_order": "antiferromagnetic"}, "notes_on_the_results": {"notes": ["In this calculation it is a metal. The moment on Se2 (0.12 μB) counts as induced, and not as a spin. Induced moments are by Hirshfeld's partitioning. The spins of V are given the atoms' own moments, by Hirshfeld's partitioning, since the DFT code's figure for the moment that turns with each is much smaller, or of the other sign. The magnons depend on that choice, and are rough.", "All of one atom's couplings add up to: V +37.4 meV. In such a sum each counts as positive where it favours this order. The model fades them out between 12 and 24 Å, and each sum is of the faded ones, though the chief couplings are given whole. In the model, parallel spins lie 12 meV per spin above this order, with the structure held.", "Cooled in UppASD, the model ends in another collinear order, 0.95 meV per spin below this order. That gain is 4.8% of the cooled state's energy. In that state the V–V pairs at 7.85 Å that are opposed in this order have a mean cosine of 0.00, and the V–V pairs at 8.08 Å that are parallel in this order have a mean cosine of −1.00.", "In a classical Monte Carlo (UppASD) the cooled state orders at 110 K, against 152 K in mean field. Since that state isn't the collinear order that was calculated, neither of its temperatures is given as a value. In one direction its order has next to no stiffness, since its layers or chains are hardly coupled or since couplings cancel, and a lone layer or chain of such spins never quite orders. So the Monte Carlo's figure is only an estimate: the temperature at which the order spreads across the finite sample that was simulated, or across one of its layers. Whether and where the real crystal orders would depend on its anisotropy and on quantum fluctuations, which are left out.", "The response is on a k-mesh of 324 points, with a smearing of 0.1 eV.", "A metal's distant couplings converge slowly. In our test on 142 metals of up to 16 atoms, by the force theorem, a k-mesh 1.5 times as fine, with the couplings faded out by 36 Å, changed the mean-field temperature by a median 1%. It changed those stiffnesses and magnon speeds that we would give as values by a median 3%, and one in ten by over 14%, and it reversed the order's stability against small turns in 9 of the metals."]}, "run_times": {"this_property": ["r²SCAN single point (16 atoms, 54 k-points, spin-polarised, light settings): 11 s on 16 vCPUs (Intel Xeon).", "r²SCAN single point with exchange couplings (16 atoms, 324 k-points, spin-polarised): 30 min on 16 vCPUs (Intel Xeon).", "UppASD, classical Heisenberg Monte Carlo temperature scan with the model's ground state (4 spins and 1,438 couplings per cell, supercells of some thousands of spins): 8.4 min on 2 vCPUs (AMD EPYC).", "Together these used 8.5 vCPU-hours."]}}